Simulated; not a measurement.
{"material": "Pm-3m Ba₃SnO(111) on C2/c ZrMo₂O₈(20-1)", "family": "metals on semiconductors and insulators", "design": {"substrate": "ZrMo2O8", "film": "Ba3SnO", "fit": 1}, "method": "One abrupt interface between two stoichiometric slabs in vacuum, at 0 K, with the film strained to the substrate. Indices are on the axes of each space group's standard setting. Each crystal was relaxed beforehand in r²SCAN+rVV10 in VASP. The learned potential PET-MAD ranked its faces and endings, and with D3 chose the arrangement, and but for magnetic metals and some other magnets set the film's thinning and inner displacements and each slab's far face, which DFT holds as they are. r²SCAN+rVV10 in our DFT code (PAW, 480 eV, dipole correction) relaxed up to 6 Å on each side of the interface, and the same atoms of each slab alone, for up to three pairs of endings. The values are those of the pair with the highest work of separation less the cost of its two cuts, which is the potential's less what the bare slabs gain in DFT. Band edges are those of the unstrained bulk crystals in HSE06, plus any spin–orbit shift from r²SCAN in VASP, lined up by the atoms' potentials in each slab's middle, and followed to the interface along any field there.", "check_against_measurements": {"summary": "The barriers were compared with published measurements on 249 pairs, whatever face was measured and with a pair's two barriers related by its measured gap, and were 0.45 eV off for electrons and 0.53 for holes (root mean square), with the largest misses on wide gaps. Their differences between two substrates under one metal beat predicting none, though for electrons only narrowly without the gaps of over 5 eV, but those between two metals on one substrate didn't: they were 0.44 eV off against 0.38, though 70% of those measured at 0.2 eV or more had the right sign. The works were compared with those of 62 pairs, mostly from liquid drops on ceramics or glass and then raised by 28% (the median by which the solid metals' calculated surface energies exceed their liquids' measured surface tensions), and were 0.76 J/m² too high on average, most of all on nitrides, SiC and diamond, and their differences were worse than predicting none (1.04 against 0.54 J/m²). The dipole is unchecked. Where two metals' barriers were calculated to differ by 0.65 eV or more, the measured difference was typically a third of that, so a ranking of metals is the calculation's, and may not hold in real contacts. The 25 electron barriers that were calculated at 0.6 eV or less, with 1.5 eV or more for holes, were 0.5 eV too low on average. About a fifth of the library was added after this comparison: most of its magnets, ordered alloys and semimetals, every crystal of over 24 atoms, and those with Pr, Nd or a noble gas. Eleven electron barriers with those metals, seven of them Cr's, were then 0.77 eV off, or 0.43 without Cr on BN, which was 2.2 eV too low. Three more were stopped unfinished.", "properties": {"electron barrier": {"bar": "missed, with an error in a change of substrate of 0.63 eV, against a bar of 0.40 and 1.31 for predicting no change", "least_change_taken_as_resolved": "0.65 eV"}, "hole barrier": {"bar": "missed, with an error in a change of substrate of 0.80 eV, against a bar of 0.40 and 1.71 for predicting no change", "least_change_taken_as_resolved": "0.8 eV"}}, "failed": {"a barrier's change between two metals on one substrate": "an error of 0.44 eV, against a bar of 0.40 and 0.38 for predicting no change", "work of separation": "an error in a change of 1.04 J/m², against a bar of 0.45 and 0.54 for predicting no change"}}, "known_limit": "Against measurements of liquid metals on crystals with a gap, this method's works of separation did worse than predicting no change. They are those of ideal, clean faces, and can be many times the measured ones, above all on diamond, SiC and nitrides.", "warnings": ["Nothing tests how far the two crystals would react in time, or whether this interface could be grown. Other faces, endings or oxygen contents can give very different values."], "caution": "Some of these results are doubtful; see the notes after them.", "substrate": {"formula": "ZrMo2O8", "space_group": "C2/c", "lattice_lengths_A": [11.479, 7.852, 7.46], "face": "(20-1)", "cells_in_the_ending": 1, "outer_planes_before_relaxing": "O, O₃ at 0.6 Å, Mo at 0.9 Å, Zr at 1.4 Å (the cut goes through a plane of O₂, and leaves it partly filled, with O)", "on_the_relaxed_bare_face": "each element's outermost atom lies at a depth of 0.0 Å for O, 1.5 Å for Mo and 1.9 Å for Zr", "hse06_gap_eV": 4.33, "r2scan_rvv10_gap_without_spin_orbit_coupling_eV": 3.3, "spin_orbit_coupling_included": true, "bare_ionisation_energy_eV": 9.49, "bare_electron_affinity_eV": 5.16}, "film": {"formula": "Ba3SnO", "space_group": "Pm-3m", "lattice_lengths_A": [5.438, 5.438, 5.438], "face": "(111)", "cells_in_the_ending": 1, "outer_planes_before_relaxing": "Ba₃Sn, O at 1.6 Å", "on_the_relaxed_bare_face": "each element's outermost atom lies at a depth of 0.0 Å for Ba, 0.1 Å for Sn and 1.3 Å for O", "note": "The lattice lengths are the unstrained crystal's, and the bare levels the strained film's.", "bare_work_function_eV": 2.59}, "fit": "1 cell of Ba₃SnO(111) on 1 of ZrMo₂O₈(20-1), with [1-10] along [1-12], in 51.4 Å² and 97 atoms; the film is strained by +2.1% and −1.7% in the plane and +0.0% along its normal", "values": {"electron_barrier_eV": 0.38, "hole_barrier_eV": 3.95, "work_of_separation_J_per_m2": 2.31, "shortest_distance_across_A": 2.29, "interface_dipole_eV": -2.95}, "standard_errors": {"electron_barrier_eV": 0.2, "hole_barrier_eV": 0.2, "interface_dipole_eV": 0.2}, "definitions": {"electron_barrier_eV": "The substrate's conduction edge less the Fermi level.", "hole_barrier_eV": "The Fermi level less the substrate's valence edge.", "work_of_separation_J_per_m2": "The energy to part the interface into two relaxed slabs, with the film still strained.", "shortest_distance_across_A": "The shortest distance between an atom of the substrate and one of the film.", "interface_dipole_eV": "How far joining raises the film's levels against the substrate's, from where a common vacuum level puts them.", "standard_errors": "Rough allowances for tied endings, a field in a slab, charge in r²SCAN's bands or a semimetal's gap on the k-mesh. They aren't statistical, and leave out the method's own error."}, "search": ["the learned potential PET-MAD, with D3's dispersion, relaxed 32 placings of 2 pairs of endings, and has a work of separation of 2.10 J/m² for this one", "ZrMo₂O₈ ends, before relaxing and in one cell of its face, in O, O₃ at 0.6 Å, Mo at 0.9 Å, Zr at 1.4 Å (the cut goes through a plane of O₂, and leaves it partly filled, with O)", "Ba₃SnO ends, before relaxing and in one cell of its face, in Ba₃Sn, O at 1.6 Å"], "other_endings": ["in the same DFT with Ba₃SnO ending in O, Ba₃Sn at 1.6 Å, which ranks 0.51 J/m² behind: electron barrier 0.35 eV, hole barrier 3.98 eV, dipole −2.88 eV and work of separation 1.79 J/m², with a bare work function of 2.64 eV for Ba₃SnO and O–Zr nearest across (its joined cell's furthest atom, of Ba, moved 1.46 Å; less sure, for charge in r²SCAN's own bands, a rearranged joined cell, the start of a reaction or of mixing and a slab that may have changed form)"], "bonding": "shortest distance across 2.29 Å (Sn–O, the film's atom first); contacts within 1.17 times their covalent radii and 0.7 Å of both atoms' shortest: Sn–O 1.9 per nm² at 2.29 Å, Ba–O 25.3 per nm² at 2.50–3.16 Å", "structure": {"cell_A": [[7.635, 0.0, 0.0], [-3.598, 6.735, 0.0], [0.0, 0.0, 44.8]], "symbols": "O O O O Mo Zr Mo O O O O O O O O Mo Zr Mo O O O O O O O O Mo Zr Mo O O O O O O O O Mo Zr Mo O O O O O O O O Mo Zr Mo O O O O O O O O Mo Zr Mo O O O O O O O O Mo Zr Mo O O O O O Ba Ba Ba Sn O Ba Ba Ba Sn O Ba Ba Ba Sn O Ba Ba Ba Sn", "substrate_atoms": 77, "positions_from_the_learned_potential_A": [[0.93, 1.63, 6.74], [6.56, 0.33, 8.03], [0.95, 5.08, 7.55], [3.98, 4.65, 7.29], [2.72, 5.35, 8.21], [-0.74, 5.11, 8.64], [0.84, 1.68, 8.42], [-0.65, 3.04, 8.75], [-2.04, 6.69, 8.99], [2.07, 2.8, 8.84], [3.27, 5.14, 9.93], [0.58, 5.87, 9.95], [4.7, 1.84, 10.36], [-1.76, 4.48, 10.42], [-0.06, 1.36, 10.42], [6.16, 2.63, 10.67], [-3.09, 6.2, 11.15], [0.74, 6.07, 11.74], [2.47, 0.01, 11.83], [2.49, 6.57, 12.04], [0.6, 4.53, 12.37], [-1.34, 2.56, 12.44], [4.37, 4.68, 12.61], [2.45, 2.8, 13.12], [0.55, 0.72, 13.16], [4.18, 0.55, 13.31], [2.32, 1.18, 13.55], [6.15, 1.08, 13.96], [4.45, 4.48, 14.37], [3.01, 5.83, 14.61], [4.87, 2.71, 14.76], [-1.82, 5.37, 14.8], [2.54, 1.2, 15.31], [-0.19, 1.96, 15.37], [0.58, 4.54, 15.88], [5.12, 0.46, 15.92], [3.37, 4.07, 16.08], [1.94, 5.43, 16.31], [3.84, 2.09, 16.72], [0.04, 1.99, 17.14], [5.8, 2.62, 17.37], [1.8, 2.45, 17.52], [-0.1, 0.37, 17.57], [2.02, 5.22, 18.07], [3.67, 0.53, 18.14], [-1.84, 5.38, 18.65], [3.89, 3.29, 18.69], [-0.11, 3.13, 18.84], [-1.98, 3.75, 19.07], [1.85, 3.65, 19.49], [3.75, 0.32, 19.9], [2.32, 1.67, 20.14], [0.58, 5.28, 20.29], [5.12, 1.21, 20.33], [-1.78, 3.77, 20.86], [3.14, 4.46, 21.03], [-0.08, 0.39, 21.23], [0.85, 3.06, 21.46], [-0.85, 6.69, 21.74], [1.24, 1.25, 21.76], [-0.46, 4.64, 22.15], [3.4, 4.36, 22.77], [1.54, 5.01, 23.1], [-2.51, 5.08, 23.04], [3.37, 2.71, 23.15], [0.92, 1.18, 23.72], [-0.88, 3.11, 23.48], [5.56, 0.8, 24.64], [-0.44, 5.86, 24.64], [3.39, 5.16, 24.76], [1.45, 5.89, 24.84], [-2.42, 6.27, 24.83], [-0.5, 2.34, 25.04], [5.85, 3.01, 26.18], [0.09, 0.79, 26.17], [0.87, 3.32, 25.64], [1.54, 5.61, 26.66], [5.01, 3.15, 38.06], [-0.68, 4.24, 37.42], [3.11, 4.32, 37.36], [4.91, 0.93, 37.41], [1.11, 0.9, 36.97], [1.28, 5.38, 35.56], [3.19, 6.52, 34.1], [-0.61, 6.5, 34.1], [1.19, 3.17, 34.1], [4.99, 3.15, 33.94], [1.12, 0.9, 32.48], [3.05, 1.95, 30.84], [-0.77, 2.18, 31.16], [-2.74, 5.31, 30.86], [1.25, 5.4, 30.91], [5.09, 3.08, 29.38], [-0.33, 4.31, 27.89], [3.39, 3.75, 27.02], [5.6, 0.94, 27.96], [1.52, 0.54, 27.86]], "relaxed_positions_A": [[0.93, 1.63, 6.74], [6.56, 0.33, 8.03], [0.95, 5.08, 7.55], [3.98, 4.65, 7.29], [2.72, 5.35, 8.21], [-0.74, 5.11, 8.64], [0.84, 1.68, 8.42], [-0.65, 3.04, 8.75], [-2.04, 6.69, 8.99], [2.07, 2.8, 8.84], [3.27, 5.14, 9.93], [0.58, 5.87, 9.95], [4.7, 1.84, 10.36], [-1.76, 4.48, 10.42], [-0.06, 1.36, 10.42], [6.16, 2.63, 10.67], [-3.09, 6.2, 11.15], [0.74, 6.07, 11.74], [2.47, 0.01, 11.83], [2.49, 6.57, 12.04], [0.6, 4.53, 12.37], [-1.34, 2.56, 12.44], [4.37, 4.68, 12.61], [2.45, 2.8, 13.12], [0.55, 0.72, 13.16], [4.18, 0.55, 13.31], [2.32, 1.18, 13.55], [6.15, 1.08, 13.96], [4.45, 4.48, 14.37], [3.01, 5.83, 14.61], [4.87, 2.71, 14.76], [-1.82, 5.37, 14.8], [2.54, 1.2, 15.31], [-0.19, 1.96, 15.37], [0.58, 4.54, 15.88], [5.12, 0.46, 15.92], [3.37, 4.07, 16.08], [1.94, 5.43, 16.31], [3.84, 2.09, 16.72], [0.04, 1.99, 17.14], [5.8, 2.62, 17.37], [1.8, 2.45, 17.52], [-0.1, 0.37, 17.57], [2.02, 5.22, 18.07], [3.67, 0.53, 18.14], [-1.84, 5.38, 18.65], [3.89, 3.29, 18.69], [-0.11, 3.13, 18.84], [-1.98, 3.75, 19.07], [1.85, 3.65, 19.49], [3.75, 0.32, 19.9], [2.32, 1.67, 20.14], [0.58, 5.28, 20.29], [5.12, 1.21, 20.33], [-1.76, 3.8, 20.84], [3.14, 4.66, 20.85], [-0.13, 0.44, 21.41], [0.88, 3.13, 21.47], [-0.81, 6.7, 21.73], [1.27, 1.27, 21.8], [-0.41, 4.66, 22.18], [3.39, 4.58, 22.6], [1.59, 5.15, 23.07], [-2.51, 5.18, 22.98], [3.38, 2.87, 22.85], [1.1, 1.19, 23.8], [-0.97, 3.07, 23.45], [5.75, 0.68, 24.8], [-0.47, 5.97, 24.74], [3.43, 5.0, 24.75], [1.44, 5.64, 25.06], [-2.5, 6.2, 24.91], [-0.59, 2.23, 24.97], [5.9, 2.89, 26.27], [0.39, 0.89, 26.25], [0.78, 3.52, 25.42], [1.68, 5.55, 26.81], [5.41, 3.09, 38.26], [-0.28, 4.18, 37.62], [3.52, 4.26, 37.56], [5.31, 0.87, 37.61], [1.51, 0.84, 37.17], [1.68, 5.32, 35.76], [3.59, 6.46, 34.3], [-0.2, 6.44, 34.31], [1.59, 3.11, 34.3], [5.39, 3.09, 34.15], [1.52, 0.84, 32.68], [3.44, 2.04, 30.91], [-0.32, 2.09, 31.35], [-2.35, 5.27, 30.98], [1.51, 5.43, 31.22], [5.61, 2.95, 29.75], [-0.15, 4.12, 27.92], [3.32, 2.33, 25.36], [5.85, 0.88, 28.1], [1.73, 0.6, 28.08]], "largest_force_eV_per_A": 0.045}, "notes_on_the_results": {"warnings": ["ZrMo₂O₈'s bare levels, and so the dipole, are those of its partly filled plane, and may be far from a real surface's. So may the line-up, where the crystals hardly bond.", "The Fermi level has reached r²SCAN's own conduction band, whose carriers hold it back, so the barriers are less sure. The edges are read just behind the relaxed atoms.", "Ba₃SnO has few states at its Fermi level, which its faces, strain or doping can therefore move, and it's calculated without spin–orbit coupling. On this k-mesh its slab shows a gap of 0.18 eV, within which that level is unsure, and the standard errors allow half of it.", "The joined cell has rearranged, moving an atom of O in ZrMo₂O₈ by 1.5 Å and an atom of Ba in Ba₃SnO by 3.2 Å, and another search could end elsewhere.", "The crystals have begun to react or mix, and the values include that. These atoms have lost at least half of their shortest bonds to their own crystal, and are bonded to the other: 1 Ba of Ba₃SnO (from O to O).", "In the joined cell, through much of the slab of Ba₃SnO, some distances between neighbours have changed by about 0.3 Å beyond any strain, so it may no longer have the structure that is named."]}, "run_times": ["structure search with the learned potential PET-MAD and D3 (97 atoms): 480 s on 16 vCPUs (AMD EPYC).", "r²SCAN+rVV10 potentials and edges of a bulk crystal in our DFT code (22 atoms): 9 s on 16 vCPUs (AMD EPYC).", "HSE06 band edges of a bulk crystal in our DFT code (22 atoms): 20 s on 60 vCPUs (AMD EPYC).", "r²SCAN+rVV10 relaxation of a slab in our DFT code, 3 runs (77 to 97 atoms): 185 to 539 s each on 16 vCPUs (AMD EPYC, Intel Xeon).", "r²SCAN+rVV10 single point of a slab in our DFT code, 3 runs (77 to 97 atoms): 149 to 450 s each on 60 vCPUs (Intel Xeon).", "r²SCAN+rVV10 relaxation of a slab in our DFT code, 2 runs (20 atoms): 142 to 369 s each on 16 vCPUs (Intel Xeon).", "r²SCAN+rVV10 single point of a slab in our DFT code, 2 runs (20 atoms): 216 to 281 s each on 16 vCPUs (Intel Xeon)."]}